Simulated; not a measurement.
{"material": "R-3m AgInO₂(01-12) on Pnma GeS(100)", "family": "junctions of semiconductors and insulators", "design": {"substrate": "GeS", "film": "AgInO2", "fit": 1}, "method": "One abrupt interface between two stoichiometric slabs in vacuum, at 0 K, with the film strained to the substrate. Indices are on the axes of each space group's standard setting. Each crystal was relaxed beforehand in r²SCAN+rVV10 in VASP. The learned potential PET-MAD ranked its faces and endings, and with D3 chose the arrangement, and but for magnetic metals and some other magnets set the film's thinning and inner displacements and each slab's far face, which DFT holds as they are. r²SCAN+rVV10 in our DFT code (PAW, 480 eV, dipole correction) relaxed up to 6 Å on each side of the interface, and the same atoms of each slab alone, for up to three pairs of endings. The values are those of the pair with the highest work of separation less the cost of its two cuts, which is the potential's less what the bare slabs gain in DFT. Band edges are those of the unstrained bulk crystals in HSE06, plus any spin–orbit shift from r²SCAN in VASP, lined up by the atoms' potentials in each slab's middle, and followed to the interface along any field there.", "check_against_measurements": {"summary": "The valence offsets were compared with published measurements on 103 pairs, whatever face was measured, and the conduction offsets on 40, many of them derived from measured gaps. They were 0.91 and 0.93 eV off (root mean square). Half of the valence offsets were within 0.38 eV, but 19 missed by over 1 eV, and the worst by 3.9 eV. Sorted afterwards, those with a face that is said to be made neutral by a partly filled plane, or with a warning of a field, did no better than predicting no change, and those with a gap of over 6 eV were about 1.2 eV off. The work and the dipole are unchecked. About a fifth of the library was added after this comparison: most of its magnets, ordered alloys and semimetals, every crystal of over 24 atoms, and those with Pr, Nd or a noble gas.", "properties": {"valence offset": {"bar": "missed, with a mean error in a change of 0.92 eV, against a bar of 0.35 and 1.76 for predicting no change", "least_change_taken_as_resolved": "0.95 eV"}, "conduction offset": {"bar": "missed, with a mean error in a change of 0.70 eV, against a bar of 0.35 and 1.42 for predicting no change", "least_change_taken_as_resolved": "0.95 eV"}}}, "known_limit": "Our DFT code often warns that a k-mesh, which is shifted off Γ, lacks the crystal's symmetry. For 107 bulk crystals with that warning, the HSE06 gaps were within 0.1 eV of VASP's. Its effect on the slabs is untested.", "warnings": ["Nothing tests how far the two crystals would react in time, or whether this interface could be grown. Other faces, endings or oxygen contents can give very different values."], "caution": "Some of these results are doubtful; see the notes after them.", "substrate": {"formula": "GeS", "space_group": "Pnma", "lattice_lengths_A": [10.519, 3.602, 4.409], "face": "(100)", "cells_in_the_ending": 1, "outer_planes_before_relaxing": "GeS, GeS at 2.5 Å", "on_the_relaxed_bare_face": "each element's outermost atom lies at a depth of 0.0 Å for Ge and 0.3 Å for S", "hse06_gap_eV": 1.69, "r2scan_rvv10_gap_without_spin_orbit_coupling_eV": 1.3, "spin_orbit_coupling_included": true, "bare_ionisation_energy_eV": 5.16, "bare_electron_affinity_eV": 3.47}, "film": {"formula": "AgInO2", "space_group": "R-3m", "lattice_lengths_A": [3.275, 3.275, 18.912], "face": "(01-12)", "cells_in_the_ending": 1, "outer_planes_before_relaxing": "O, AgIn at 0.6 Å, O at 1.2 Å, O at 2.7 Å", "on_the_relaxed_bare_face": "each element's outermost atom lies at a depth of 0.0 Å for O, 0.6 Å for In and 0.7 Å for Ag", "note": "The lattice lengths are the unstrained crystal's, and the bare levels the strained film's.", "hse06_gap_eV": 1.62, "r2scan_rvv10_gap_without_spin_orbit_coupling_eV": 0.7, "spin_orbit_coupling_included": true, "bare_ionisation_energy_eV": 6.29, "bare_electron_affinity_eV": 4.68}, "fit": "3 cells of AgInO₂(01-12) on 4 of GeS(100), with [2-201] along [010], in 63.5 Å² and 188 atoms; the film is strained by +3.3% and −4.9% in the plane and +0.5% along its normal", "values": {"valence_offset_eV": -1.23, "conduction_offset_eV": -1.31, "work_of_separation_J_per_m2": 0.56, "shortest_distance_across_A": 2.1, "interface_dipole_eV": -0.1, "alignment": "staggered (type II), with the lower conduction edge in AgInO₂ and the higher valence edge in GeS"}, "standard_errors": {"valence_offset_eV": 0.2, "conduction_offset_eV": 0.2, "interface_dipole_eV": 0.2}, "definitions": {"valence_offset_eV": "The film's valence edge less the substrate's.", "conduction_offset_eV": "The film's conduction edge less the substrate's.", "work_of_separation_J_per_m2": "The energy to part the interface into two relaxed slabs, with the film still strained.", "shortest_distance_across_A": "The shortest distance between an atom of the substrate and one of the film.", "interface_dipole_eV": "How far joining raises the film's levels against the substrate's, from where a common vacuum level puts them.", "standard_errors": "Rough allowances for tied endings, a field in a slab, charge in r²SCAN's bands or a semimetal's gap on the k-mesh. They aren't statistical, and leave out the method's own error."}, "search": ["the learned potential PET-MAD, with D3's dispersion, relaxed 32 placings, and has a work of separation of 0.55 J/m² for this one", "GeS ends, before relaxing and in one cell of its face, in GeS, GeS at 2.5 Å", "AgInO₂ ends, before relaxing and in one cell of its face, in O, AgIn at 0.6 Å, O at 1.2 Å, O at 2.7 Å"], "other_endings": [], "bonding": "shortest distance across 2.10 Å (O–Ge, the film's atom first); contacts within 1.17 times their covalent radii and 0.7 Å of both atoms' shortest: O–Ge 1.6 per nm² at 2.10 Å", "structure": {"cell_A": [[-7.204, 0.0, 0.0], [-3.602, -8.819, 0.0], [0.0, 0.0, 64.0]], "symbols": "Ge S S Ge Ge S S Ge Ge S S Ge Ge S S Ge Ge S S Ge Ge S S Ge Ge S S Ge Ge S S Ge Ge S S Ge Ge S S Ge Ge S S Ge Ge S S Ge Ge S S Ge Ge S S Ge Ge S S Ge Ge S S Ge Ge S S Ge Ge S S Ge Ge S S Ge Ge S S Ge O Ag In O O Ag In O O Ag In O O Ag In O O Ag In O O Ag In O O Ag In O O Ag In O O Ag In O O Ag In O O Ag In O O Ag In O O Ag In O O Ag In O O Ag In O O Ag In O O Ag In O O Ag In O O Ag In O O Ag In O O Ag In O O Ag In O O Ag In O O Ag In O O Ag In O O Ag In O O Ag In O", "substrate_atoms": 80, "positions_from_the_learned_potential_A": [[-4.5, -1.76, 7.43], [-6.3, -0.16, 7.74], [-4.5, -2.35, 9.78], [-6.3, -3.95, 10.08], [-4.5, -0.58, 12.8], [-6.3, -2.17, 13.09], [-4.5, -4.38, 15.16], [-6.3, -2.78, 15.46], [-4.5, -1.63, 18.06], [-6.3, -0.03, 18.35], [-4.5, -2.24, 20.42], [-6.3, -3.83, 20.72], [-4.5, -0.58, 23.32], [-6.3, -2.17, 23.61], [-4.5, -4.38, 25.68], [-6.3, -2.78, 25.98], [-4.5, -1.72, 28.76], [-6.27, -0.1, 28.96], [-4.5, -2.25, 31.15], [-6.5, -3.64, 31.73], [-0.9, -1.76, 7.43], [-2.7, -0.16, 7.74], [-8.1, -2.35, 9.78], [-2.7, -3.95, 10.08], [-0.9, -0.58, 12.8], [-2.7, -2.17, 13.09], [-8.1, -4.38, 15.16], [-2.7, -2.78, 15.46], [-0.9, -1.63, 18.06], [-2.7, -0.03, 18.35], [-8.1, -2.24, 20.42], [-2.7, -3.83, 20.72], [-0.9, -0.58, 23.32], [-2.7, -2.17, 23.61], [-8.1, -4.38, 25.68], [-2.7, -2.78, 25.98], [-0.92, -1.66, 28.69], [-2.72, -0.05, 28.97], [-1.02, -2.09, 31.05], [-2.7, -3.84, 31.3], [-4.5, -6.17, 7.43], [-6.3, -4.57, 7.74], [-4.5, -6.76, 9.78], [-6.3, -8.36, 10.08], [-4.5, -4.99, 12.8], [-6.3, -6.58, 13.09], [-4.5, -8.79, 15.16], [-6.3, -7.19, 15.46], [-4.5, -6.03, 18.06], [-6.3, -4.44, 18.35], [-4.5, -6.64, 20.42], [-6.3, -8.24, 20.72], [-4.5, -4.99, 23.32], [-6.3, -6.58, 23.61], [-4.5, -8.79, 25.68], [-6.3, -7.19, 25.98], [-4.5, -6.02, 28.64], [-6.28, -4.49, 28.9], [-4.41, -6.73, 31.02], [-6.25, -8.27, 31.35], [-8.11, -6.17, 7.43], [-2.7, -4.57, 7.74], [-8.1, -6.76, 9.78], [-9.9, -8.36, 10.08], [-8.1, -4.99, 12.8], [-2.7, -6.58, 13.09], [-8.1, -8.79, 15.16], [-9.91, -7.19, 15.46], [-8.1, -6.03, 18.06], [-2.7, -4.44, 18.35], [-8.1, -6.64, 20.42], [-9.91, -8.24, 20.72], [-8.1, -4.99, 23.32], [-2.7, -6.58, 23.61], [-8.1, -8.79, 25.68], [-9.91, -7.19, 25.98], [-8.04, -6.02, 28.65], [-2.69, -4.42, 28.97], [-8.07, -6.64, 31.03], [-9.81, -8.26, 31.24], [-8.72, -7.53, 56.57], [-6.97, -6.6, 55.89], [-5.6, -0.63, 55.93], [-3.94, -8.55, 55.49], [-5.35, -0.54, 53.79], [-7.19, -8.4, 53.21], [-3.6, -8.4, 53.3], [-7.82, -1.56, 52.7], [-10.35, -8.22, 51.17], [-8.58, -7.26, 50.56], [-7.38, -1.38, 50.57], [-2.01, -0.41, 49.97], [-6.89, -1.23, 48.44], [-5.12, -0.28, 47.83], [-1.52, -0.27, 47.84], [-6.95, -8.13, 47.24], [-1.03, -0.13, 45.71], [-10.06, -7.99, 45.1], [-6.46, -7.98, 45.11], [-8.3, -7.02, 44.51], [-1.17, -1.96, 42.98], [-6.61, -1.0, 42.37], [-7.81, -6.88, 42.38], [-4.84, -0.03, 41.78], [-7.32, -6.73, 40.24], [-4.35, -8.72, 39.64], [-7.95, -8.71, 39.64], [-9.78, -7.75, 39.04], [-7.52, -8.53, 37.49], [-0.94, -1.68, 36.92], [-9.35, -7.59, 36.9], [-6.38, -0.75, 36.29], [-8.98, -7.4, 34.68], [-7.18, -6.4, 34.26], [-6.05, -0.59, 34.12], [-4.23, -8.44, 33.75], [-3.92, -1.65, 56.57], [-2.17, -0.72, 55.89], [-4.4, -3.57, 55.93], [-6.34, -2.67, 55.49], [-4.15, -3.48, 53.79], [-2.39, -2.53, 53.21], [-6.0, -2.53, 53.3], [-6.62, -4.5, 52.7], [-5.55, -2.34, 51.17], [-3.77, -1.38, 50.56], [-6.18, -4.32, 50.57], [-8.01, -3.35, 49.97], [-5.69, -4.17, 48.44], [-3.92, -3.22, 47.83], [-7.52, -3.21, 47.84], [-2.15, -2.25, 47.24], [-7.03, -3.07, 45.71], [-5.26, -2.11, 45.1], [-1.66, -2.1, 45.11], [-3.49, -1.14, 44.51], [-7.18, -4.9, 42.98], [-5.4, -3.94, 42.37], [-3.0, -1.0, 42.38], [-3.64, -2.97, 41.78], [-2.52, -0.86, 40.24], [-6.75, -2.84, 39.64], [-3.15, -2.83, 39.64], [-4.98, -1.87, 39.04], [-2.7, -2.64, 37.49], [-6.93, -4.65, 36.98], [-4.55, -1.68, 36.93], [-5.17, -3.67, 36.43], [-4.2, -1.54, 34.72], [-2.4, -0.56, 34.28], [-4.76, -3.55, 34.34], [-6.51, -2.64, 33.5], [-2.72, -4.59, 56.57], [-8.17, -3.66, 55.89], [-3.2, -6.51, 55.93], [-5.14, -5.61, 55.49], [-2.95, -6.42, 53.79], [-8.39, -5.47, 53.21], [-4.8, -5.46, 53.3], [-5.42, -7.44, 52.7], [-4.34, -5.28, 51.17], [-2.57, -4.32, 50.56], [-4.98, -7.26, 50.57], [-6.81, -6.29, 49.97], [-4.49, -7.11, 48.44], [-2.72, -6.16, 47.83], [-6.32, -6.15, 47.84], [-8.15, -5.19, 47.24], [-5.83, -6.01, 45.71], [-4.06, -5.05, 45.1], [-7.66, -5.04, 45.11], [-2.29, -4.08, 44.51], [-5.97, -7.84, 42.98], [-4.2, -6.88, 42.37], [-1.8, -3.94, 42.38], [-2.44, -5.91, 41.78], [-8.52, -3.8, 40.24], [-5.55, -5.78, 39.64], [-9.15, -5.77, 39.64], [-3.78, -4.81, 39.04], [-8.69, -5.61, 37.5], [-5.74, -7.57, 36.98], [-3.31, -4.63, 36.95], [-3.98, -6.61, 36.41], [-2.91, -4.5, 34.78], [-8.29, -3.49, 34.38], [-3.71, -6.5, 34.28], [-5.39, -5.43, 33.73]], "relaxed_positions_A": [[-4.5, -1.76, 7.43], [-6.3, -0.16, 7.74], [-4.5, -2.35, 9.78], [-6.3, -3.95, 10.08], [-4.5, -0.58, 12.8], [-6.3, -2.17, 13.09], [-4.5, -4.38, 15.16], [-6.3, -2.78, 15.46], [-4.5, -1.63, 18.06], [-6.3, -0.03, 18.35], [-4.5, -2.24, 20.42], [-6.3, -3.83, 20.72], [-4.5, -0.58, 23.32], [-6.3, -2.17, 23.61], [-4.5, -4.38, 25.68], [-6.3, -2.78, 25.98], [-4.49, -1.69, 28.72], [-6.27, -0.08, 28.93], [-4.5, -2.24, 31.12], [-6.48, -3.64, 31.63], [-0.9, -1.76, 7.43], [-2.7, -0.16, 7.74], [-8.1, -2.35, 9.78], [-2.7, -3.95, 10.08], [-0.9, -0.58, 12.8], [-2.7, -2.17, 13.09], [-8.1, -4.38, 15.16], [-2.7, -2.78, 15.46], [-0.9, -1.63, 18.06], [-2.7, -0.03, 18.35], [-8.1, -2.24, 20.42], [-2.7, -3.83, 20.72], [-0.9, -0.58, 23.32], [-2.7, -2.17, 23.61], [-8.1, -4.38, 25.68], [-2.7, -2.78, 25.98], [-0.92, -1.63, 28.64], [-2.72, -0.03, 28.95], [-1.01, -2.1, 31.0], [-2.7, -3.81, 31.27], [-4.5, -6.17, 7.43], [-6.3, -4.57, 7.74], [-4.5, -6.76, 9.78], [-6.3, -8.36, 10.08], [-4.5, -4.99, 12.8], [-6.3, -6.58, 13.09], [-4.5, -8.79, 15.16], [-6.3, -7.19, 15.46], [-4.5, -6.03, 18.06], [-6.3, -4.44, 18.35], [-4.5, -6.64, 20.42], [-6.3, -8.24, 20.72], [-4.5, -4.99, 23.32], [-6.3, -6.58, 23.61], [-4.5, -8.79, 25.68], [-6.3, -7.19, 25.98], [-4.51, -6.0, 28.63], [-6.28, -4.46, 28.91], [-4.41, -6.73, 31.02], [-6.26, -8.26, 31.33], [-8.11, -6.17, 7.43], [-2.7, -4.57, 7.74], [-8.1, -6.76, 9.78], [-9.9, -8.36, 10.08], [-8.1, -4.99, 12.8], [-2.7, -6.58, 13.09], [-8.1, -8.79, 15.16], [-9.91, -7.19, 15.46], [-8.1, -6.03, 18.06], [-2.7, -4.44, 18.35], [-8.1, -6.64, 20.42], [-9.91, -8.24, 20.72], [-8.1, -4.99, 23.32], [-2.7, -6.58, 23.61], [-8.1, -8.79, 25.68], [-9.91, -7.19, 25.98], [-8.04, -6.0, 28.63], [-2.69, -4.41, 28.95], [-8.07, -6.64, 31.01], [-9.8, -8.26, 31.21], [-8.72, -7.53, 56.52], [-6.96, -6.6, 55.84], [-5.59, -0.63, 55.88], [-3.93, -8.54, 55.45], [-5.34, -0.54, 53.74], [-7.18, -8.4, 53.16], [-3.6, -8.4, 53.25], [-7.82, -1.56, 52.65], [-10.34, -8.22, 51.12], [-8.57, -7.26, 50.51], [-7.37, -1.37, 50.52], [-2.0, -0.41, 49.92], [-6.88, -1.23, 48.39], [-5.11, -0.27, 47.78], [-1.51, -0.27, 47.79], [-6.95, -8.12, 47.19], [-1.02, -0.13, 45.66], [-10.06, -7.99, 45.05], [-6.46, -7.98, 45.06], [-8.29, -7.02, 44.46], [-1.16, -1.96, 42.93], [-6.6, -1.0, 42.32], [-7.8, -6.88, 42.33], [-4.83, -0.03, 41.73], [-7.31, -6.73, 40.2], [-4.34, -8.72, 39.59], [-7.94, -8.71, 39.6], [-9.78, -7.75, 39.0], [-7.52, -8.53, 37.45], [-0.94, -1.69, 36.87], [-9.35, -7.59, 36.84], [-6.38, -0.76, 36.26], [-9.0, -7.41, 34.65], [-7.19, -6.4, 34.25], [-6.06, -0.61, 34.07], [-4.25, -8.45, 33.73], [-3.91, -1.65, 56.52], [-2.16, -0.72, 55.84], [-4.39, -3.57, 55.88], [-6.33, -2.66, 55.45], [-4.14, -3.48, 53.74], [-2.38, -2.52, 53.16], [-6.0, -2.52, 53.25], [-6.62, -4.5, 52.65], [-5.54, -2.34, 51.12], [-3.77, -1.38, 50.51], [-6.17, -4.31, 50.52], [-8.0, -3.35, 49.92], [-5.68, -4.17, 48.39], [-3.91, -3.21, 47.78], [-7.51, -3.21, 47.79], [-2.14, -2.24, 47.19], [-7.03, -3.07, 45.66], [-5.26, -2.11, 45.05], [-1.65, -2.1, 45.06], [-3.49, -1.14, 44.46], [-7.17, -4.9, 42.93], [-5.4, -3.94, 42.32], [-3.0, -1.0, 42.33], [-3.63, -2.97, 41.73], [-2.51, -0.85, 40.2], [-6.74, -2.84, 39.59], [-3.14, -2.83, 39.6], [-4.97, -1.87, 39.0], [-2.7, -2.64, 37.45], [-6.93, -4.65, 36.93], [-4.55, -1.68, 36.87], [-5.18, -3.67, 36.38], [-4.21, -1.54, 34.68], [-2.41, -0.56, 34.24], [-4.79, -3.55, 34.28], [-6.53, -2.63, 33.48], [-2.71, -4.59, 56.52], [-8.16, -3.66, 55.84], [-3.19, -6.5, 55.88], [-5.13, -5.6, 55.45], [-2.94, -6.41, 53.74], [-8.38, -5.46, 53.16], [-4.8, -5.46, 53.25], [-5.42, -7.44, 52.65], [-4.34, -5.28, 51.12], [-2.57, -4.32, 50.51], [-4.97, -7.25, 50.52], [-6.8, -6.29, 49.92], [-4.48, -7.11, 48.39], [-2.71, -6.15, 47.78], [-6.31, -6.15, 47.79], [-8.15, -5.18, 47.19], [-5.82, -6.0, 45.66], [-4.05, -5.05, 45.05], [-7.66, -5.04, 45.06], [-2.29, -4.08, 44.46], [-5.97, -7.84, 42.93], [-4.2, -6.88, 42.32], [-1.8, -3.94, 42.33], [-2.43, -5.91, 41.73], [-8.51, -3.79, 40.2], [-5.54, -5.78, 39.59], [-9.14, -5.77, 39.6], [-3.77, -4.81, 39.0], [-8.69, -5.61, 37.46], [-5.75, -7.57, 36.92], [-3.32, -4.64, 36.89], [-3.99, -6.61, 36.37], [-2.93, -4.5, 34.73], [-8.32, -3.51, 34.28], [-3.72, -6.51, 34.22], [-5.42, -5.45, 33.74]], "largest_force_eV_per_A": 0.023}, "notes_on_the_results": {"warnings": ["In r²SCAN's narrower gaps the two crystals' bands overlap, so charge that passes between them may make the offsets too small."]}, "run_times": ["structure search with the learned potential PET-MAD and D3 (188 atoms): 296 s on 16 vCPUs (AMD EPYC).", "r²SCAN+rVV10 potentials and edges of a bulk crystal in our DFT code, 2 runs (4 to 8 atoms): 6 to 7 s each on 16 vCPUs (Intel Xeon).", "HSE06 band edges of a bulk crystal in our DFT code, 2 runs (4 to 8 atoms): 6 s each on 16 vCPUs (AMD EPYC).", "r²SCAN+rVV10 relaxation of a slab in our DFT code, 3 runs (80 to 188 atoms): 109 to 1,923 s each on 16 vCPUs (AMD EPYC, Intel Xeon).", "r²SCAN+rVV10 single point of a slab in our DFT code (188 atoms): 402 s on 60 vCPUs (Intel Xeon).", "r²SCAN+rVV10 single point of a slab in our DFT code, 2 runs (80 to 108 atoms): 56 to 302 s each on 16 vCPUs (AMD EPYC)."]}